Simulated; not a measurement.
{"material": "P2₁2₁2₁ KAs(001) on P4₂/mnm MgSb₂O₆(100)", "family": "junctions of semiconductors and insulators", "design": {"substrate": "MgSb2O6", "film": "KAs", "fit": 1}, "method": "One abrupt interface between two stoichiometric slabs in vacuum, at 0 K, with the film strained to the substrate. Indices are on the axes of each space group's standard setting. Each crystal was relaxed beforehand in r²SCAN+rVV10 in VASP. The learned potential PET-MAD ranked its faces and endings, and with D3 chose the arrangement, and but for magnetic metals and some other magnets set the film's thinning and inner displacements and each slab's far face, which DFT holds as they are. r²SCAN+rVV10 in our DFT code (PAW, 480 eV, dipole correction) relaxed up to 6 Å on each side of the interface, and the same atoms of each slab alone, for up to three pairs of endings. The values are those of the pair with the highest work of separation less the cost of its two cuts, which is the potential's less what the bare slabs gain in DFT. Band edges are those of the unstrained bulk crystals in HSE06, plus any spin–orbit shift from r²SCAN in VASP, lined up by the atoms' potentials in each slab's middle, and followed to the interface along any field there.", "check_against_measurements": {"summary": "The valence offsets were compared with published measurements on 103 pairs, whatever face was measured, and the conduction offsets on 40, many of them derived from measured gaps. They were 0.91 and 0.93 eV off (root mean square). Half of the valence offsets were within 0.38 eV, but 19 missed by over 1 eV, and the worst by 3.9 eV. Sorted afterwards, those with a face that is said to be made neutral by a partly filled plane, or with a warning of a field, did no better than predicting no change, and those with a gap of over 6 eV were about 1.2 eV off. The work and the dipole are unchecked. About a fifth of the library was added after this comparison: most of its magnets, ordered alloys and semimetals, every crystal of over 24 atoms, and those with Pr, Nd or a noble gas.", "properties": {"valence offset": {"bar": "missed, with a mean error in a change of 0.92 eV, against a bar of 0.35 and 1.76 for predicting no change", "least_change_taken_as_resolved": "0.95 eV"}, "conduction offset": {"bar": "missed, with a mean error in a change of 0.70 eV, against a bar of 0.35 and 1.42 for predicting no change", "least_change_taken_as_resolved": "0.95 eV"}}}, "warnings": ["Nothing tests how far the two crystals would react in time, or whether this interface could be grown. Other faces, endings or oxygen contents can give very different values."], "caution": "Some of these results are doubtful; see the notes after them.", "substrate": {"formula": "MgSb2O6", "space_group": "P4_2/mnm", "lattice_lengths_A": [4.65, 4.65, 9.254], "face": "(100)", "cells_in_the_ending": 1, "outer_planes_before_relaxing": "O₃, MgSb₂ at 0.9 Å, O₃ at 1.8 Å, O₃ at 2.3 Å", "on_the_relaxed_bare_face": "each element's outermost atom lies at a depth of 0.0 Å for O, 1.0 Å for Mg and 1.1 Å for Sb", "hse06_gap_eV": 3.27, "r2scan_rvv10_gap_without_spin_orbit_coupling_eV": 2.16, "spin_orbit_coupling_included": true, "bare_ionisation_energy_eV": 9.53, "bare_electron_affinity_eV": 6.26}, "film": {"formula": "KAs", "space_group": "P2_12_12_1", "lattice_lengths_A": [6.401, 6.633, 11.551], "face": "(001)", "cells_in_the_ending": 1, "outer_planes_before_relaxing": "K, As at 1.2 Å, K at 1.5 Å, As at 2.1 Å", "on_the_relaxed_bare_face": "each element's outermost atom lies at a depth of 0.0 Å for K and 1.0 Å for As", "note": "The lattice lengths are the unstrained crystal's, and the bare levels the strained film's.", "hse06_gap_eV": 1.35, "r2scan_rvv10_gap_without_spin_orbit_coupling_eV": 1.0, "spin_orbit_coupling_included": true, "bare_ionisation_energy_eV": 2.22, "bare_electron_affinity_eV": 0.87}, "fit": "2 cells of KAs(001) on 2 of MgSb₂O₆(100), with [1-10] along [001], in 86.1 Å² and 208 atoms; the film is strained by +2.5% and −1.1% in the plane and −0.5% along its normal", "values": {"valence_offset_eV": 3.3, "conduction_offset_eV": 1.38, "work_of_separation_J_per_m2": 0.89, "shortest_distance_across_A": 2.47, "interface_dipole_eV": -4.01, "alignment": "a broken gap (type III), with the lower conduction edge in MgSb₂O₆ and the higher valence edge in KAs"}, "standard_errors": {"valence_offset_eV": 0.2, "conduction_offset_eV": 0.2, "interface_dipole_eV": 0.2}, "definitions": {"valence_offset_eV": "The film's valence edge less the substrate's.", "conduction_offset_eV": "The film's conduction edge less the substrate's.", "work_of_separation_J_per_m2": "The energy to part the interface into two relaxed slabs, with the film still strained.", "shortest_distance_across_A": "The shortest distance between an atom of the substrate and one of the film.", "interface_dipole_eV": "How far joining raises the film's levels against the substrate's, from where a common vacuum level puts them.", "standard_errors": "Rough allowances for tied endings, a field in a slab, charge in r²SCAN's bands or a semimetal's gap on the k-mesh. They aren't statistical, and leave out the method's own error."}, "search": ["the learned potential PET-MAD, with D3's dispersion, relaxed 32 placings, and has a work of separation of 1.04 J/m² for this one", "MgSb₂O₆ ends, before relaxing and in one cell of its face, in O₃, MgSb₂ at 0.9 Å, O₃ at 1.8 Å, O₃ at 2.3 Å", "KAs ends, before relaxing and in one cell of its face, in K, As at 1.2 Å, K at 1.5 Å, As at 2.1 Å", "KAs is chiral, and the search may have laid it in either hand"], "other_endings": [], "bonding": "shortest distance across 2.47 Å (K–O, the film's atom first); contacts within 1.17 times their covalent radii and 0.7 Å of both atoms' shortest: K–O 8.1 per nm² at 2.47–2.96 Å", "structure": {"cell_A": [[0.0, 9.254, 0.0], [-9.301, 0.0, 0.0], [0.0, 0.0, 56.0]], "symbols": "O O O Mg Sb Sb O O O O O O Mg Sb Sb O O O O O O Mg Sb Sb O O O O O O Mg Sb Sb O O O O O O Mg Sb Sb O O O O O O Mg Sb Sb O O O O O O Mg Sb Sb O O O O O O Mg Sb Sb O O O O O O Mg Sb Sb O O O O O O Mg Sb Sb O O O O O O Mg Sb Sb O O O O O O Mg Sb Sb O O O O O O Mg Sb Sb O O O O O O Mg Sb Sb O O O O O O Mg Sb Sb O O O O O O Mg Sb Sb O O O K As K As As K As K K As K As As K As K K As K As As K As K K As K As As K As K K As K As As K As K K As K As As K As K K As K As As K As K K As K As As K As K", "substrate_atoms": 144, "positions_from_the_learned_potential_A": [[-1.73, 6.29, 6.75], [-1.73, 2.96, 6.75], [-1.51, 9.25, 6.88], [-2.28, 4.63, 7.72], [-2.24, 1.56, 7.86], [-2.24, 7.7, 7.86], [-3.34, 9.25, 8.58], [-3.38, 3.02, 8.69], [-3.38, 6.24, 8.69], [-0.97, 7.7, 9.33], [-0.97, 1.56, 9.33], [-0.95, 4.63, 9.3], [-4.63, 0.0, 10.21], [-4.67, 6.17, 10.18], [-4.66, 3.08, 10.18], [-3.76, 4.63, 11.06], [-3.71, 1.59, 11.1], [-3.71, 7.67, 11.1], [-1.39, 6.21, 11.61], [-1.39, 3.04, 11.61], [-1.43, 0.0, 11.65], [-2.33, 4.63, 12.53], [-2.33, 1.55, 12.53], [-2.33, 7.7, 12.53], [-3.21, 0.0, 13.42], [-3.25, 3.04, 13.45], [-3.25, 6.21, 13.45], [-0.92, 7.67, 13.93], [-0.92, 1.59, 13.93], [-0.89, 4.63, 13.97], [-4.65, 0.0, 14.85], [-4.65, 6.18, 14.85], [-4.65, 3.08, 14.85], [-3.76, 4.63, 15.74], [-3.73, 1.59, 15.77], [-3.73, 7.67, 15.77], [-1.4, 6.21, 16.26], [-1.4, 3.04, 16.26], [-1.44, 0.0, 16.29], [-2.33, 4.63, 17.18], [-2.33, 1.55, 17.18], [-2.33, 7.7, 17.18], [-3.21, 0.0, 18.07], [-3.25, 3.04, 18.1], [-3.25, 6.21, 18.1], [-0.92, 7.67, 18.58], [-0.92, 1.59, 18.58], [-0.89, 4.63, 18.62], [-4.65, 0.0, 19.5], [-4.65, 6.18, 19.5], [-4.65, 3.08, 19.5], [-3.78, 4.63, 20.44], [-3.74, 1.58, 20.47], [-3.74, 7.67, 20.49], [-1.37, 6.22, 20.99], [-1.37, 3.04, 20.99], [-1.42, 9.25, 21.01], [-2.31, 4.63, 21.81], [-2.34, 1.54, 21.84], [-2.33, 7.71, 21.85], [-3.24, 9.25, 22.79], [-3.25, 3.07, 22.77], [-3.26, 6.2, 22.84], [-1.05, 7.66, 23.39], [-1.05, 1.59, 23.36], [-1.03, 4.63, 23.49], [-4.59, 0.02, 24.27], [-4.64, 6.19, 24.18], [-4.6, 3.06, 24.15], [-3.95, 4.63, 25.27], [-4.04, 1.7, 25.33], [-4.31, 7.57, 25.47], [-6.38, 6.29, 6.75], [-6.38, 2.96, 6.75], [-6.16, 9.25, 6.88], [-6.93, 4.63, 7.72], [-6.89, 1.56, 7.86], [-6.89, 7.7, 7.86], [-7.99, 9.25, 8.58], [-8.03, 3.02, 8.69], [-8.03, 6.24, 8.69], [-5.62, 7.7, 9.33], [-5.62, 1.56, 9.33], [-5.61, 4.63, 9.3], [-9.28, 0.0, 10.21], [-0.02, 6.17, 10.18], [-0.01, 3.08, 10.18], [-8.41, 4.63, 11.06], [-8.36, 1.59, 11.1], [-8.36, 7.67, 11.1], [-6.04, 6.21, 11.61], [-6.04, 3.04, 11.61], [-6.08, 0.0, 11.65], [-6.98, 4.63, 12.53], [-6.98, 1.55, 12.53], [-6.98, 7.7, 12.53], [-7.86, 0.0, 13.42], [-7.9, 3.04, 13.45], [-7.9, 6.21, 13.45], [-5.57, 7.67, 13.93], [-5.57, 1.59, 13.93], [-5.54, 4.63, 13.97], [0.0, 0.0, 14.85], [0.0, 6.18, 14.85], [0.0, 3.08, 14.85], [-8.41, 4.63, 15.74], [-8.38, 1.59, 15.77], [-8.38, 7.67, 15.77], [-6.05, 6.21, 16.26], [-6.05, 3.04, 16.26], [-6.09, 0.0, 16.29], [-6.98, 4.63, 17.18], [-6.98, 1.55, 17.18], [-6.98, 7.7, 17.18], [-7.86, 0.0, 18.07], [-7.9, 3.04, 18.1], [-7.9, 6.21, 18.1], [-5.57, 7.67, 18.58], [-5.57, 1.59, 18.58], [-5.54, 4.63, 18.62], [0.0, 0.0, 19.5], [0.0, 6.18, 19.5], [0.0, 3.08, 19.5], [-8.43, 4.63, 20.43], [-8.39, 1.58, 20.47], [-8.39, 7.67, 20.47], [-6.03, 6.22, 20.98], [-6.02, 3.03, 20.98], [-6.07, 9.25, 20.99], [-6.96, 4.63, 21.78], [-6.98, 1.54, 21.83], [-6.99, 7.71, 21.83], [-7.9, 0.0, 22.77], [-7.9, 3.06, 22.76], [-7.9, 6.19, 22.77], [-5.7, 7.68, 23.36], [-5.72, 1.58, 23.38], [-5.67, 4.63, 23.43], [-9.27, 0.01, 24.24], [-9.21, 6.19, 24.19], [-9.23, 3.06, 24.14], [-8.46, 4.6, 25.19], [-8.79, 1.69, 25.39], [-8.68, 7.62, 25.32], [-6.77, 4.29, 49.25], [-4.26, 6.31, 48.2], [-1.21, 5.33, 47.8], [-4.22, 3.92, 47.36], [-8.24, 3.35, 46.49], [-6.7, 6.48, 45.97], [-5.91, 3.26, 45.63], [-3.5, 5.43, 44.47], [-8.87, 4.76, 43.63], [-6.67, 7.2, 42.47], [-5.26, 3.33, 42.12], [-6.75, 0.25, 41.54], [-7.37, 5.46, 40.8], [-4.26, 6.95, 40.21], [-0.36, 5.56, 39.86], [-7.46, 7.98, 38.71], [-6.71, 4.08, 37.89], [-4.26, 6.28, 36.73], [-1.03, 5.51, 36.38], [-4.19, 3.97, 35.79], [-8.23, 3.38, 35.05], [-6.68, 6.52, 34.47], [-5.93, 3.28, 34.12], [-3.49, 5.49, 32.96], [-8.71, 4.56, 31.97], [-6.57, 7.21, 31.06], [-5.07, 3.42, 30.5], [-6.68, 0.28, 30.11], [-7.2, 5.58, 29.33], [-3.1, 7.19, 27.77], [-0.24, 5.37, 28.55], [-6.85, 7.9, 27.07], [-2.12, 8.91, 49.25], [-8.91, 1.68, 48.2], [-5.86, 0.71, 47.8], [-8.87, 8.55, 47.36], [-3.59, 7.97, 46.49], [-2.05, 1.85, 45.97], [-1.26, 7.88, 45.63], [-8.15, 0.8, 44.47], [-4.22, 0.13, 43.63], [-2.02, 2.57, 42.47], [-0.61, 7.95, 42.12], [-2.1, 4.88, 41.54], [-2.72, 0.83, 40.8], [-8.91, 2.32, 40.21], [-5.01, 0.93, 39.86], [-2.81, 3.35, 38.71], [-2.06, 8.7, 37.89], [-8.91, 1.65, 36.73], [-5.68, 0.89, 36.38], [-8.84, 8.6, 35.79], [-3.58, 8.01, 35.05], [-2.03, 1.89, 34.47], [-1.28, 7.91, 34.12], [-8.14, 0.87, 32.96], [-4.12, 0.01, 32.06], [-1.96, 2.56, 31.14], [-0.37, 8.03, 30.46], [-2.03, 4.84, 30.1], [-2.55, 0.89, 29.44], [-7.48, 2.89, 27.37], [-4.85, 0.82, 28.6], [-2.42, 3.03, 27.04]], "relaxed_positions_A": [[-1.73, 6.29, 6.75], [-1.73, 2.96, 6.75], [-1.51, 9.25, 6.88], [-2.28, 4.63, 7.72], [-2.24, 1.56, 7.86], [-2.24, 7.7, 7.86], [-3.34, 9.25, 8.58], [-3.38, 3.02, 8.69], [-3.38, 6.24, 8.69], [-0.97, 7.7, 9.33], [-0.97, 1.56, 9.33], [-0.95, 4.63, 9.3], [-4.63, 0.0, 10.21], [-4.67, 6.17, 10.18], [-4.66, 3.08, 10.18], [-3.76, 4.63, 11.06], [-3.71, 1.59, 11.1], [-3.71, 7.67, 11.1], [-1.39, 6.21, 11.61], [-1.39, 3.04, 11.61], [-1.43, 0.0, 11.65], [-2.33, 4.63, 12.53], [-2.33, 1.55, 12.53], [-2.33, 7.7, 12.53], [-3.21, 0.0, 13.42], [-3.25, 3.04, 13.45], [-3.25, 6.21, 13.45], [-0.92, 7.67, 13.93], [-0.92, 1.59, 13.93], [-0.89, 4.63, 13.97], [-4.65, 0.0, 14.85], [-4.65, 6.18, 14.85], [-4.65, 3.08, 14.85], [-3.76, 4.63, 15.74], [-3.73, 1.59, 15.77], [-3.73, 7.67, 15.77], [-1.4, 6.21, 16.26], [-1.4, 3.04, 16.26], [-1.44, 0.0, 16.29], [-2.33, 4.63, 17.18], [-2.33, 1.55, 17.18], [-2.33, 7.7, 17.18], [-3.21, 0.0, 18.07], [-3.25, 3.04, 18.1], [-3.25, 6.21, 18.1], [-0.92, 7.67, 18.58], [-0.92, 1.59, 18.58], [-0.89, 4.63, 18.62], [-4.65, 0.0, 19.5], [-4.65, 6.18, 19.5], [-4.65, 3.08, 19.5], [-3.76, 4.63, 20.4], [-3.73, 1.58, 20.42], [-3.71, 7.65, 20.45], [-1.38, 6.22, 20.94], [-1.4, 3.03, 20.89], [-1.46, 9.26, 20.9], [-2.25, 4.62, 21.84], [-2.32, 1.54, 21.8], [-2.28, 7.73, 21.85], [-3.28, 9.28, 22.7], [-3.31, 3.04, 22.68], [-3.22, 6.2, 22.77], [-1.04, 7.81, 23.32], [-1.01, 1.58, 23.25], [-1.05, 4.44, 23.42], [-4.6, 0.02, 24.2], [-4.59, 6.18, 24.11], [-4.6, 3.07, 24.08], [-3.93, 4.62, 25.19], [-4.11, 1.72, 25.31], [-4.22, 7.55, 25.38], [-6.38, 6.29, 6.75], [-6.38, 2.96, 6.75], [-6.16, 9.25, 6.88], [-6.93, 4.63, 7.72], [-6.89, 1.56, 7.86], [-6.89, 7.7, 7.86], [-7.99, 9.25, 8.58], [-8.03, 3.02, 8.69], [-8.03, 6.24, 8.69], [-5.62, 7.7, 9.33], [-5.62, 1.56, 9.33], [-5.61, 4.63, 9.3], [-9.28, 0.0, 10.21], [-0.02, 6.17, 10.18], [-0.01, 3.08, 10.18], [-8.41, 4.63, 11.06], [-8.36, 1.59, 11.1], [-8.36, 7.67, 11.1], [-6.04, 6.21, 11.61], [-6.04, 3.04, 11.61], [-6.08, 0.0, 11.65], [-6.98, 4.63, 12.53], [-6.98, 1.55, 12.53], [-6.98, 7.7, 12.53], [-7.86, 0.0, 13.42], [-7.9, 3.04, 13.45], [-7.9, 6.21, 13.45], [-5.57, 7.67, 13.93], [-5.57, 1.59, 13.93], [-5.54, 4.63, 13.97], [0.0, 0.0, 14.85], [0.0, 6.18, 14.85], [0.0, 3.08, 14.85], [-8.41, 4.63, 15.74], [-8.38, 1.59, 15.77], [-8.38, 7.67, 15.77], [-6.05, 6.21, 16.26], [-6.05, 3.04, 16.26], [-6.09, 0.0, 16.29], [-6.98, 4.63, 17.18], [-6.98, 1.55, 17.18], [-6.98, 7.7, 17.18], [-7.86, 0.0, 18.07], [-7.9, 3.04, 18.1], [-7.9, 6.21, 18.1], [-5.57, 7.67, 18.58], [-5.57, 1.59, 18.58], [-5.54, 4.63, 18.62], [0.0, 0.0, 19.5], [0.0, 6.18, 19.5], [0.0, 3.08, 19.5], [-8.42, 4.63, 20.39], [-8.36, 1.58, 20.39], [-8.39, 7.67, 20.43], [-6.06, 6.21, 20.95], [-6.02, 3.04, 20.93], [-6.08, 9.19, 20.97], [-7.04, 4.66, 21.86], [-6.96, 1.51, 21.77], [-7.06, 7.67, 21.89], [-7.89, 0.04, 22.71], [-7.89, 3.0, 22.66], [-8.0, 6.23, 22.84], [-5.66, 7.66, 23.32], [-5.71, 1.59, 23.33], [-5.63, 4.64, 23.36], [-9.26, 0.06, 24.18], [-9.32, 6.3, 24.53], [-9.2, 3.1, 24.07], [-8.22, 4.45, 25.07], [-8.97, 1.73, 25.37], [-8.41, 7.87, 25.23], [-6.55, 4.14, 49.23], [-4.04, 6.16, 48.18], [-0.99, 5.18, 47.78], [-4.01, 3.77, 47.35], [-8.03, 3.2, 46.47], [-6.49, 6.33, 45.96], [-5.69, 3.11, 45.61], [-3.28, 5.28, 44.45], [-8.66, 4.61, 43.61], [-6.46, 7.05, 42.45], [-5.04, 3.18, 42.11], [-6.54, 0.1, 41.52], [-7.15, 5.31, 40.78], [-4.05, 6.8, 40.2], [-0.15, 5.41, 39.84], [-7.24, 7.83, 38.69], [-6.5, 3.93, 37.87], [-4.05, 6.13, 36.71], [-0.81, 5.36, 36.36], [-3.98, 3.82, 35.77], [-8.02, 3.24, 35.03], [-6.47, 6.37, 34.45], [-5.72, 3.13, 34.1], [-3.27, 5.34, 32.94], [-8.61, 4.53, 32.07], [-6.36, 7.0, 31.23], [-4.92, 3.34, 30.48], [-6.48, -0.07, 30.0], [-7.02, 5.67, 29.33], [-2.49, 7.24, 27.28], [0.09, 5.01, 28.64], [-6.58, 7.8, 26.88], [-1.9, 8.77, 49.23], [-8.69, 1.53, 48.18], [-5.65, 0.56, 47.78], [-8.66, 8.4, 47.35], [-3.38, 7.83, 46.47], [-1.84, 1.71, 45.96], [-1.04, 7.73, 45.61], [-7.93, 0.65, 44.45], [-4.01, -0.02, 43.61], [-1.81, 2.42, 42.45], [-0.39, 7.8, 42.11], [-1.89, 4.73, 41.52], [-2.5, 0.68, 40.78], [-8.7, 2.17, 40.2], [-4.8, 0.78, 39.84], [-2.59, 3.2, 38.69], [-1.85, 8.56, 37.87], [-8.7, 1.5, 36.71], [-5.46, 0.74, 36.36], [-8.63, 8.45, 35.77], [-3.37, 7.86, 35.03], [-1.81, 1.74, 34.45], [-1.07, 7.76, 34.1], [-7.92, 0.72, 32.94], [-3.91, -0.11, 32.05], [-1.73, 2.47, 30.98], [-0.23, 7.85, 30.51], [-1.87, 4.8, 30.02], [-2.36, 0.76, 29.36], [-7.24, 2.79, 27.03], [-4.67, 0.68, 28.59], [-2.2, 2.89, 26.84]], "largest_force_eV_per_A": 0.057}, "notes_on_the_results": {"warnings": ["In r²SCAN's narrower gaps the two crystals' bands overlap, so charge that passes between them may make the offsets too small.", "The joined cell has rearranged, moving an atom of K in KAs by 2.3 Å, and another search could end elsewhere."]}, "run_times": ["structure search with the learned potential PET-MAD and D3 (208 atoms): 754 s on 16 vCPUs (AMD EPYC).", "r²SCAN+rVV10 potentials and edges of a bulk crystal in our DFT code, 2 runs (16 to 18 atoms): 7 to 16 s each on 16 vCPUs (AMD EPYC, Intel Xeon).", "HSE06 band edges of a bulk crystal in our DFT code, 2 runs (16 to 18 atoms): 8 to 13 s each on 16 vCPUs (AMD EPYC).", "r²SCAN+rVV10 relaxation of a slab in our DFT code, 4 runs (64 to 208 atoms): 75 to 2,144 s each on 16 vCPUs (AMD EPYC).", "r²SCAN+rVV10 single point of a slab in our DFT code, 3 runs (64 to 208 atoms): 46 to 168 s each on 16 vCPUs (AMD EPYC)."]}